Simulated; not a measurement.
{"formula": "Hf10AgSb5", "space_group": "I422", "property": "Bader charges", "method": {"name": "r²SCAN, with Bader's analysis of the density", "program": "our DFT code", "known_error": "In our tests on over 100 crystals, our DFT code's and VASP's mean charges of an element differed by 0.01 e in the median, and by about 0.3 e at most, in perchlorates, where our DFT code's match a calculation with all the electrons."}, "notes": ["Sites are numbered by element in the order of the structure's list, and are given only where an element's atoms differ by 0.05 e or more.", "A Bader charge is not an oxidation state: in a salt it's usually smaller, and in an alloy it also counts how the atoms share the space.", "Our own script averages the atoms' charges, and gives any maximum of the density on a bond between two like atoms of a non-metal or metalloid to those atoms.", "Electrons between the atoms, as in an electride, count as an atom's unless the density has a maximum there.", "The values leave out spin–orbit coupling."], "structure": {"cell": {"a": 11.017, "c": 5.591}, "sites": [["Hf", "4c", 0, 0.5, 0], ["Hf", "16k", 0.076, 0.2222, 0.249], ["Ag", "2a", 0, 0, 0], ["Sb", "2b", 0, 0, 0.5], ["Sb", "8j", 0.1647, 0.6647, 0.25]], "relaxed_in": "r²SCAN", "starting_structure": "a guess, made by putting other elements into another crystal's structure, and relaxing or resizing it with learned potentials"}, "values": {"mean_charges_e": {"Hf": 0.98, "Ag": -1.55, "Sb": -1.65}, "charges_of_unlike_sites_e": {"Hf1": 0.81, "Hf2": 1.02, "Sb1": -1.47, "Sb2": -1.69}, "mean_basin_volumes_Å3": {"Hf": 17.4, "Ag": 22.7, "Sb": 28.4}}, "ground_state": {"method": "r²SCAN", "program": "our DFT code", "energy_above_hull_meV_per_atom": 0, "magnetic_order": "none"}, "run_times": {"this_property": ["Our DFT code, r²SCAN single point with Bader charges (16 atoms, 320 k-points): 32 s on 16 vCPUs (AMD EPYC)."]}}